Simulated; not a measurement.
{"subject": "Segregation of Pb to the Σ5 (210)[001] symmetric tilt boundary of Al (fcc)", "series": ["Guests at the Σ5 (210)[001] symmetric tilt boundary of Al (fcc), in which the guest changes", "Pb at the grain boundaries of Al (fcc), in which the boundary changes", "Pb at the Σ5 (210)[001] symmetric tilt boundary of fcc metals, in which the host changes"], "method": "Plane-wave PAW r²SCAN, at a cutoff of 330 eV, with no spin–orbit coupling, zero-point energy or entropy. The periodic cell has 160 sites and one guest for every 0.89 nm² of the boundary, 8.9 Å from its images. Its size is fixed, and its second boundary, whose atoms are held, is 14.8 Å away. The learned potential PET-MAD proposed forms at the boundary from 20 starts. r²SCAN relaxed 6 of those forms, mostly the likeliest to be lowest. The perfect crystal, in a cell of 256 sites, was searched likewise. The starts had the guest both on sites and in holes, and an atom that it replaces goes to the perfect crystal. A guest beside a vacancy wasn't tried, and a large one may lie lower there. Relaxations ran to 0.015 eV/Å, looser than the program's default, on 4 k-points with a Gaussian smearing of 0.25 eV. Each energy is a single point on 21 k-points, at a smearing of 0.15 eV, with a search for lower electronic states, extrapolated to no smearing. In those the program solves a few k-points and interpolates to the rest, which isn't its default, and the search's trials take a coarser mesh. The other cells' meshes are about as dense. The other methods are such single points on r²SCAN's lowest structures, scaled to their own volume of Al: PBEsol (300 eV, lengths × 1.0048) and RPBE (300 eV, lengths × 1.0177). Neighbours are an element's atoms up to 1.25 times as far as its nearest. A Bader charge is left out where the program warned that the basins are ill-defined. A segregation energy is a form's energy less that of the guest's lowest form in the perfect crystal, so a negative one means that the boundary binds it. Whether the guest would dissolve or precipitate isn't tested.", "known_errors": "In our tests on 14 cases in metals, twice the area moved the lowest segregation energy by 0.04 eV on average (6% of the mean size, and at most 0.20 eV), and the change in the work of separation by 0.05 eV on average (5% of the mean size, and at most 0.39 eV). Harder searches on other potentials found a form over 0.05 eV lower, in the bulk or at the boundary, in none of 40 random cases, and on the faces in 1 of 40.", "lab_check": "This sort missed its lab check, of segregation energies in metals. Differences between guests' enthalpies in one metal were off by 0.43 eV, or 139% of their measured size. The median of three of our higher-energy boundaries stood for a polycrystal. Ours is the lowest site's energy at 0 K, while a measurement is made hot, and averages over many sites.", "clean_boundary": {"method": "r²SCAN", "crystal": "fcc", "sigma": 5, "disorientation_deg": 36.87, "energy_J_m2": 0.65, "excess_volume_A": 0.49, "work_of_separation_J_m2": 1.67, "roomiest_hole_radius_A": 2.34, "roomiest_hole_radius_in_the_bulk_A": 2.0, "repeat_in_coincidence_cells": 1, "found_by": "A search of 1,592 trials on interatomic potentials, ranked by the learned PET-MAD, varied the grains' slide, the boundary's number of atoms and its repeat, at the crystal's composition. r²SCAN relaxed the lowest candidates, and this is the lowest of those that ended soundly, or the simplest that ties with it."}, "in_the_perfect_crystal": [{"form": "in place of Al", "r²SCAN": {"site_without_the_guest": {"neighbours": "12 Al at a mean 2.82 Å", "Voronoi_volume_A3": 15.9}, "guest_to_neighbours_A": {"Al": [2.95, 2.95, 2.95, 2.95, 2.95, 2.95, 2.95, 2.95, 2.95, 2.95, 2.95, 2.95]}, "guest_Voronoi_volume_A3": 18.2, "largest_move_of_the_host_A": 0.13, "guest_Bader_charge_e": -0.99}}], "at_the_boundary": [{"form": "in place of Al, on the plane (the roomiest site)", "such_places_per_nm2": 5.61, "r²SCAN": {"site_without_the_guest": {"neighbours": "12 Al at a mean 2.97 Å", "Voronoi_volume_A3": 19.2}, "guest_to_neighbours_A": {"Al": [3.03, 3.04, 3.05, 3.05, 3.05, 3.06, 3.09, 3.09, 3.1, 3.11, 3.15, 3.16]}, "guest_Voronoi_volume_A3": 21.5, "largest_move_of_the_host_A": 0.16, "segregation_energy_eV": -1.27}}, {"form": "in place of Al, 2.0 Å from the plane", "such_places_per_nm2": 11.21, "r²SCAN": {"site_without_the_guest": {"neighbours": "11 Al at a mean 2.85 Å", "Voronoi_volume_A3": 17.5}, "guest_off_that_site_A": 0.48, "guest_to_neighbours_A": {"Al": [2.9, 2.91, 2.92, 2.96, 2.96, 3.07, 3.07, 3.09, 3.21, 3.22, 3.35, 3.5]}, "guest_Voronoi_volume_A3": 20.8, "largest_move_of_the_host_A": 0.29, "segregation_energy_eV": -0.92}}, {"form": "in place of Al, 1.3 Å from the plane", "such_places_per_nm2": 11.21, "r²SCAN": {"site_without_the_guest": {"neighbours": "10 Al at a mean 2.80 Å", "Voronoi_volume_A3": 16.9}, "guest_to_neighbours_A": {"Al": [2.64, 2.91, 2.91, 2.95, 2.96, 2.96, 2.97, 3.08, 3.19, 3.2]}, "guest_Voronoi_volume_A3": 20.5, "largest_move_of_the_host_A": 0.27, "guest_Bader_charge_e": -1.01, "segregation_energy_eV": -0.7}}, {"form": "on a site of Al, whose atom it has pushed into a hole, 1.3 Å from the plane", "such_places_per_nm2": 11.21, "r²SCAN": {"site_without_the_guest": {"neighbours": "10 Al at a mean 2.80 Å", "Voronoi_volume_A3": 16.9}, "guest_to_neighbours_A": {"Al": [2.68, 2.93, 2.94, 2.94, 3.0, 3.0, 3.02, 3.1, 3.16, 3.18]}, "guest_Voronoi_volume_A3": 20.7, "largest_move_of_the_host_but_for_the_pushed_atom_A": 0.47, "segregation_energy_eV": -0.44}}, {"form": "in place of Al, 2.9 Å from the plane", "such_places_per_nm2": 11.21, "r²SCAN": {"site_without_the_guest": {"neighbours": "12 Al at a mean 2.84 Å", "Voronoi_volume_A3": 16.1}, "guest_to_neighbours_A": {"Al": [2.9, 2.9, 2.93, 2.94, 2.95, 2.99, 3.03, 3.04, 3.06, 3.06, 3.1, 3.12]}, "guest_Voronoi_volume_A3": 19.1, "largest_move_of_the_host_A": 0.32, "segregation_energy_eV": -0.25}}, {"form": "in place of Al, 3.8 Å from the plane (the tightest site)", "such_places_per_nm2": 11.21, "r²SCAN": {"site_without_the_guest": {"neighbours": "12 Al at a mean 2.82 Å", "Voronoi_volume_A3": 15.9}, "guest_to_neighbours_A": {"Al": [2.86, 2.91, 2.91, 2.91, 2.94, 2.95, 2.95, 2.98, 3.0, 3.0, 3.05, 3.05]}, "guest_Voronoi_volume_A3": 18.3, "largest_move_of_the_host_A": 0.23, "segregation_energy_eV": -0.05}}], "lowest_form": {"segregation_energy_eV": {"r²SCAN": -1.27, "PBEsol": -1.02, "RPBE": -1.06}, "agreement": "The methods agree on the sign. In r²SCAN, PBEsol and RPBE the boundary binds the guest. They span 0.25 eV, or 20% of the largest."}, "cohesion": {"method": "The cell is parted at the weakest cut that was found for the clean boundary (others may be as weak) by 13 Å of vacuum, with a dipole correction, and relaxed. The change in the work of separation is the guest's energy on the faces less that in its lowest form at the boundary (Rice and Wang's measure), so a positive one strengthens it and a negative one embrittles it. This is ideal brittle parting, with no plasticity, and it matters only as far as the guest gathers there. r²SCAN relaxed 4 of the potential's forms on the faces.", "lab_check": "This sort passed its lab check, of the sign of a guest's effect on cohesion in metals. Most of those measurements are loose, and the size of the change is unchecked.", "with_the_guest_in_its_lowest_form_on_or_just_under_either_face": {"form": "1.4 Å beyond the outermost plane of a face, with one Al site left empty on the other face", "r²SCAN": {"site_without_the_guest": {"neighbours": "6 Al at a mean 2.76 Å"}, "guest_to_neighbours_A": {"Al": [3.0, 3.04, 3.04, 3.09, 3.09, 3.22]}, "largest_move_of_the_host_A": 0.17, "guest_Bader_charge_e": -0.12, "change_in_work_function_eV": -0.22, "segregation_energy_eV": -2.41}, "change_in_work_of_separation_eV_per_guest": {"r²SCAN": -1.14, "PBEsol": -0.91, "RPBE": -1.08}, "at_this_coverage": {"r²SCAN": {"J_m2": -0.2, "percent_of_the_clean_work": -12.3}}, "agreement": "The methods agree on the sign. In r²SCAN, PBEsol and RPBE it lowers the work of separation of the boundary. They span 0.23 eV, or 20% of the largest."}, "with_the_guest_left_where_that_cut_finds_it": "the same form"}, "structure": {"about": "The lowest form at the boundary, relaxed in r²SCAN, in Å, from the guest outwards. The boundary is normal to z.", "cell": [[9.987, 4.466, 0.0], [0.0, 8.932, 0.0], [0.0, 0.0, 29.565]], "atoms": "Pb 0.00 0.00 0.00; Al -0.01 -2.74 1.30; Al 0.00 -2.75 -1.29; Al 2.05 -0.84 -2.09; Al 2.05 -0.82 2.11; Al -2.06 -0.84 -2.09; Al -2.06 -0.82 2.10; Al 2.09 1.87 -1.30; Al -2.09 1.87 -1.30; Al 2.08 1.89 1.30; Al -2.10 1.88 1.30; Al 0.00 0.96 -3.00; Al -0.01 0.98 3.00; Al 3.98 0.02 0.00; Al -3.98 0.02 0.00; Al 0.00 3.57 -1.99; Al 0.00 3.59 2.00; Al -0.01 -1.70 3.86; Al 0.00 -1.72 -3.85; Al -2.02 -4.46 0.00; Al 2.02 4.47 0.00; Al 3.98 -2.61 1.28; Al 3.99 -2.62 -1.28; Al -4.00 -2.62 -1.28; Al -4.01 -2.61 1.28; Al 2.00 -3.53 2.94; Al -2.02 -3.53 2.94; Al 2.00 -3.56 -2.93; Al -2.01 -3.55 -2.93; Al 4.01 0.95 -2.96; Al -4.02 0.95 -2.96; Al 4.01 0.97 2.97; Al -4.02 0.97 2.97; Al 2.00 0.06 -4.76; Al -2.00 0.06 -4.76; Al 2.00 0.08 4.76; Al 2.01 2.75 -3.89; Al -2.00 0.08 4.76; Al -2.01 2.75 -3.88; Al 2.00 2.77 3.89; Al -2.01 2.77 3.89; Al 4.02 3.66 -2.00; Al 4.02 3.68 2.01; Al 4.00 -1.70 3.90; Al 4.00 -1.72 -3.89; Al -4.01 -1.70 3.90; Al -4.01 -1.72 -3.89; Al 0.00 1.85 -5.64; Al 0.00 1.87 5.65; Al 0.00 -4.39 4.73; Al 0.00 -4.41 -4.72; Al 1.99 -2.60 5.63; Al -2.00 -2.61 5.63; Al 1.99 -2.62 -5.63; Al -2.00 -2.62 -5.62; Al 0.00 -0.81 6.52; Al 0.00 -0.82 -6.52; Al -4.03 -5.26 2.01; Al -4.03 -5.28 -2.01; Al 3.99 1.85 -5.64; Al -4.00 1.85 -5.64; Al 3.99 1.86 5.65; Al -4.00 1.86 5.65; Al -4.00 -4.39 4.75; Al -4.00 -4.41 -4.75; Al 3.99 4.52 -4.75; Al 3.99 4.54 4.75; Al 3.99 -0.82 -6.53; Al 3.99 -0.81 6.53; Al -4.00 -0.82 -6.53; Al -4.00 -0.81 6.53; Al 1.99 3.65 -6.53; Al 1.99 3.66 6.53; Al 1.99 0.97 -7.42; Al -2.00 0.97 -7.42; Al 1.99 0.98 7.43; Al -2.00 0.98 7.43; Al -0.01 -3.49 7.41; Al 0.00 -3.50 -7.41; Al -2.00 -5.27 6.53; Al -2.00 -5.28 -6.53; Al 1.99 -1.71 -8.31; Al 1.99 -1.70 8.31; Al -2.00 -1.71 -8.31; Al -2.00 -1.70 8.31; Al -0.01 2.76 -8.31; Al -0.01 2.77 8.32; Al -4.00 -3.49 7.42; Al -4.00 -3.50 -7.42; Al -0.01 0.09 -9.20; Al -0.01 0.10 9.20; Al 3.99 2.76 -8.31; Al 3.99 2.77 8.32; Al 3.99 5.43 -7.42; Al 3.99 5.45 7.42; Al 3.99 0.09 -9.21; Al 3.99 0.10 9.21; Al -4.00 0.09 -9.21; Al -4.00 0.10 9.21; Al -2.01 -4.37 9.20; Al -2.00 -4.37 -9.20; Al -0.01 -2.58 10.10; Al -0.01 -2.58 -10.10; Al 1.99 4.56 -9.20; Al 1.99 1.88 10.10; Al -2.01 1.88 10.10; Al 1.99 1.88 -10.10; Al 1.99 4.56 9.21; Al -2.01 1.88 -10.10; Al -4.00 -6.17 8.32; Al -4.00 -6.17 -8.31; Al 3.99 -2.58 10.10; Al 1.99 -0.81 10.95; Al 1.99 -0.81 -10.95; Al -2.00 -0.81 10.95; Al 3.99 -2.58 -10.10; Al -2.00 -0.81 -10.95; Al -4.00 -2.58 10.10; Al -4.00 -2.58 -10.10; Al -0.01 3.65 10.95; Al -0.01 3.66 -10.95; Al -0.01 1.01 11.89; Al -0.01 1.01 -11.89; Al 3.99 3.65 10.95; Al 3.99 3.66 -10.95; Al 1.99 -3.46 11.89; Al -2.01 -3.46 11.88; Al 1.99 -3.45 -11.89; Al -2.00 -3.46 -11.89; Al 3.99 1.01 11.89; Al -4.00 1.01 11.89; Al 3.99 1.01 -11.89; Al -4.00 1.01 -11.89; Al -4.00 -5.28 10.95; Al -4.00 -5.28 -10.95; Al -0.01 -1.69 12.81; Al -0.01 -1.69 -12.82; Al 1.99 2.78 12.81; Al -2.00 2.78 12.81; Al 1.99 2.78 -12.82; Al -2.00 2.78 -12.82; Al 3.99 -1.69 12.81; Al -4.00 -1.69 12.81; Al 3.99 -1.69 -12.82; Al -4.00 -1.69 -12.82; Al 1.99 0.11 13.51; Al -2.00 0.11 13.51; Al 1.99 0.11 -13.51; Al -2.00 0.11 -13.51; Al -0.01 -4.36 13.51; Al -0.01 -4.36 -13.51; Al -4.00 -4.36 13.51; Al -4.00 -4.36 -13.51; Al 3.99 4.57 13.51; Al 3.99 4.57 -13.51; Al -0.01 1.93 14.78; Al 1.99 -2.54 14.78; Al -2.00 -2.54 14.78; Al 3.99 1.93 14.78; Al -4.00 1.93 14.78"}, "run_times": ["relaxations with the learned potential PET-MAD, which propose the guest's sites, 3 runs (160 to 256 atoms): 188 to 507 s each on 16 vCPUs (AMD EPYC).", "r²SCAN relaxation, 19 runs (160 to 257 atoms): 34 to 214 s each on 8 vCPUs (AMD EPYC).", "r²SCAN single point, with a search for lower electronic states, in the DFT code, 9 runs (160 to 256 atoms): 15 to 26 s each on one H200.", "PBEsol stresses of the perfect crystal, for its lattice, in the DFT code (1 atoms): 4 s on 16 vCPUs (AMD EPYC).", "PBEsol single point, with a search for lower electronic states, in the DFT code, 6 runs (160 to 256 atoms): 15 to 21 s each on one H200.", "RPBE stresses of the perfect crystal, for its lattice, in the DFT code (1 atoms): 4 s on 16 vCPUs (AMD EPYC).", "RPBE single point, with a search for lower electronic states, in the DFT code, 5 runs (160 to 256 atoms): 14 to 18 s each on one H200.", "r²SCAN single point, with a search for lower electronic states, in the DFT code, 3 runs (160 to 161 atoms): 19 to 22 s each on one H100.", "RPBE single point, with a search for lower electronic states, in the DFT code (160 atoms): 20 s on one H100."]}